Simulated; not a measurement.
{"formula": "KMnN2", "space_group": "Cmce", "property": "magnetic ground state among collinear orders", "method": {"name": "r²SCAN", "program": "dft", "known_error": "On metals of V to Ni other than oxides and halides in our tests, it told rightly whether a magnet has a net moment or is an antiferromagnet in 82 of 96, made strong magnets' net moments 14% too large on average, and gave moments to 13 of 22 that have no magnetic order. Its competing phases and elements may have used any of our builds. Put on one zero, their energies agreed within 0.13 meV per atom in nine of ten, but about one magnetic run in fifty ended in another state."}, "notes": ["The moments are spins alone, and a site's is that within a sphere whose radius is about 0.4 of its atom's shortest bond.", "A label such as N1 counts that element's sites, in the structure's order.", "Plain r²SCAN's moments in the antiferromagnetic metals that we tested were about right where the measured ones are large, but 1 to 2 μB too high where those are about 2 μB or less. Plain r²SCAN also gives moments, small or large, to many metals that have no magnetic order."], "caution": "Some of these results are doubtful; see the notes after them.", "structure": {"cell": {"a": 5.649, "b": 11.552, "c": 7.698}, "sites": [["K", "8f", 0, 0.1637, 0.064], ["Mn", "8f", 0, 0.0473, 0.6367], ["N", "8e", 0.25, 0.4121, 0.25], ["N", "8f", 0, 0.1006, 0.419]], "relaxed_in": "r²SCAN", "starting_structure": "a guess, made by putting other elements into another crystal's structure, and relaxing or resizing it with learned potentials"}, "values": {"magnetic_order": "antiferromagnetic", "kind_of_order_is_decided_in_this_method": false, "net_moment_μB_per_formula_unit": 0.0, "site_moments_μB": {"Mn": [0.93, -0.93], "N1": [0.11, -0.11]}, "list_of_orders": [{"order": "the ground state's order (spins opposed in all of the Mn–Mn pairs at 2.37 Å)", "energy_meV_per_magnetic_atom": -23}, {"order": "no moments", "energy_meV_per_magnetic_atom": 0}]}, "ground_state": {"method": "r²SCAN", "program": "dft", "energy_above_hull_meV_per_atom": 22}, "notes_on_the_results": {"notes": ["By their coarse meshes of k-points, the list's energies can be several meV off.", "The magnetic order is undecided, since the lowest states are too close to rank with confidence. The values are for one of them. Spins are opposed in all of the Mn–Mn pairs at 2.37 Å and in none at 3.32 Å. The spins form alternating (112) layers, 1.2 to 1.8 Å apart. The pairs that N bridges at over 140° are Mn–N–Mn at 3.32 Å (148°), all parallel.", "This is the lowest state found from 24 collinear starts. The list's distances and energies, per Mn, are from rougher runs with fewer k-points, on one structure close to the final one. With the two compared states relaxed and with the full k-points, this state lies 3.5 meV per Mn below the state without moments.", "The ground state's bands, in r²SCAN, touch or overlap only slightly, and that functional can close a real gap."]}}